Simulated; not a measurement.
{"series": "Pairs of B on a site of Ga with a defect on a site of Ga in wurtzite GaN, at the charge +1", "what_changes": "the partner", "about": "These values are gathered from the members' own records, and the series may have further members that aren't given here. A pair of members is compared in the methods that have both. The methods disagree on it if two put it in opposite orders, each by more than any stated margin, and it's otherwise too close to tell if one is within that margin. Signs are counted likewise. A percentage is null where the mean size is within the margin. Agreement between methods doesn't show that they're right.", "quantities": [{"quantity": "the relaxation volume with the Fermi level tied to the conduction band's edge, in Å³", "methods_and_checks": ["Plane-wave PAW DFT, from supercells' stresses, with each method on its own lattice. Against measurements, and as a share of their mean size, HSE06 missed the volumes of 12 dopants in Si, Ge, GaAs and diamond by 20% on average, the pressure shifts of 16 levels in Si, Ge, GaAs and InP by 19%, and the traceless dipoles of 6 defects in Si and diamond by 26%, with every clear sign right. Most of those levels' shifts are largely the band's own. No other host was checked, and so no oxide or nitride."], "members": [{"member": "B on a site of Ga", "HSE06": -12.9, "DD-r²SCAN": -12.4, "r²SCAN": -13.1}, {"member": "Fe on a site of Ga", "HSE06": -0.6, "DD-r²SCAN": -0.1, "r²SCAN": -2.1}, {"member": "In on a site of Ga", "HSE06": 7.0, "DD-r²SCAN": 7.1, "r²SCAN": 6.7}, {"member": "Mn on a site of Ga", "HSE06": -7.7, "DD-r²SCAN": -7.1, "r²SCAN": -7.7}, {"member": "Sc on a site of Ga", "HSE06": 5.6, "DD-r²SCAN": 5.8, "r²SCAN": 5.1}], "agreement": {"margin": 0.7, "all methods": {"on_each_member's_sign": {"agree": 4, "disagree": 0, "too_close_to_tell": 1}, "on_each_pair's_order": {"agree": 10, "disagree": 0}}, "DD-r²SCAN against HSE06": {"on_each_member's_sign": {"agree": 4, "disagree": 0, "too_close_to_tell": 1}, "on_each_pair's_order": {"agree": 10, "disagree": 0}, "mean_difference": 0.38, "mean_absolute_difference_as_percent_of_the_mean_size": 5.6, "mean_absolute_difference_in_changes_between_members_as_percent_of_their_mean_size": 2.4}, "r²SCAN against HSE06": {"on_each_member's_sign": {"agree": 4, "disagree": 0, "too_close_to_tell": 1}, "on_each_pair's_order": {"agree": 10, "disagree": 0}, "mean_difference": -0.5, "mean_absolute_difference_as_percent_of_the_mean_size": 7.4, "mean_absolute_difference_in_changes_between_members_as_percent_of_their_mean_size": 6.2}}}]}